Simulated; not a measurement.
{"material": "amorphous Al₅₀Ta₃₀Si₂₀ oxide", "family": "silicate, aluminate and oxynitride glasses", "design": {"Al": 50, "Mg": 0, "Sr": 0, "La": 0, "Y": 0, "Sc": 0, "Ta": 30, "Ti": 0, "nitrogen": 0}, "nominal_atomic_percent": {"Al": 17.24, "Ta": 10.35, "Si": 6.9, "O": 65.52}, "method": "One small cell of this glass, which a learned potential quenched from the melt. r²SCAN in the DFT code relaxed the atoms without spin, in a cell whose volume the potential had set, and HSE06 was run on the result. A gap lies between a cell's highest filled and lowest empty levels at Γ, so tail and defect states count. The formation energy is from the elements' crystals and O₂ and N₂ molecules, with no correction. The quench is many orders of magnitude faster than any real melt's, and the glass has no hydrogen or pores, so a deposited film may be denser or lighter. This composition may crystallise or unmix when it is really melted.", "check_against_measurements": "None of these values has been checked against measurements.", "atoms_in_the_cell": {"Al": 14, "O": 53, "Si": 6, "Ta": 8}, "shows_crystalline_order": false, "formation_energy_ev_per_atom": -2.996, "r2scan_gap_ev": 3.764, "hse06_gap_ev": 4.97, "relaxation": {"converged": true, "steps": 7, "energy_change_ev": -0.209, "largest_force_left_ev_per_angstrom": 0.048}, "structure_from_the_learned_potential": {"cubic_cell_side_angstrom": 10.364, "positions_angstrom": {"Al": [[9.02, 6.959, 3.484], [2.75, 3.593, 2.453], [9.226, 1.805, 7.26], [3.538, 7.499, 9.098], [8.995, 8.957, 8.732], [6.838, 8.631, 7.305], [0.999, 8.847, 4.118], [4.369, 3.816, 5.324], [8.852, 9.688, 5.297], [2.704, 6.062, 6.417], [1.577, 9.114, 10.108], [2.027, 5.568, 10.346], [6.426, 3.8, 1.166], [0.558, 3.357, 9.536]], "O": [[6.047, 10.014, 6.636], [9.709, 5.672, 4.376], [1.374, 8.778, 5.817], [9.117, 7.235, 9.205], [5.125, 3.493, 0.029], [6.022, 4.437, 5.336], [4.783, 1.988, 5.476], [6.502, 2.311, 2.182], [2.064, 7.416, 10.15], [0.26, 1.898, 0.149], [3.708, 5.809, 9.387], [5.619, 10.103, 1.082], [3.475, 10.163, 6.374], [7.055, 6.927, 0.801], [6.006, 4.576, 8.191], [4.811, 7.311, 2.412], [7.472, 2.213, 7.046], [4.275, 2.31, 7.934], [1.045, 5.617, 6.397], [9.623, 8.471, 4.226], [7.166, 8.958, 9.099], [3.879, 0.144, 3.75], [8.547, 8.909, 6.91], [2.277, 1.859, 5.174], [2.309, 3.821, 9.584], [5.903, 0.766, 9.115], [3.554, 4.345, 3.834], [3.08, 7.573, 7.375], [0.878, 0.162, 3.62], [7.279, 7.03, 3.438], [6.385, 7.041, 6.848], [7.602, 10.254, 4.089], [10.23, 3.343, 5.469], [3.589, 2.183, 1.808], [9.132, 2.026, 3.257], [3.493, 6.639, 4.972], [7.948, 4.365, 0.427], [2.591, 9.958, 0.925], [10.167, 2.973, 8.068], [9.666, 0.825, 5.812], [10.232, 9.504, 10.159], [0.27, 5.046, 10.214], [8.76, 5.129, 6.716], [4.672, 8.726, 9.408], [9.066, 0.541, 8.638], [2.599, 5.225, 1.67], [5.908, 5.032, 2.256], [3.664, 4.611, 6.782], [1.939, 7.724, 3.112], [1.93, 9.529, 8.44], [8.418, 0.524, 0.902], [9.582, 6.747, 1.823], [1.221, 2.985, 2.936]], "Si": [[6.322, 6.585, 2.227], [10.104, 4.948, 5.74], [5.87, 9.688, 9.846], [3.551, 0.896, 5.18], [2.404, 9.083, 6.981], [9.631, 0.704, 10.19]], "Ta": [[3.939, 0.4, 1.866], [3.301, 6.45, 3.153], [7.764, 1.04, 2.616], [5.837, 1.367, 7.293], [6.884, 5.259, 6.74], [4.2, 3.955, 8.881], [0.497, 1.917, 4.265], [8.832, 6.06, 0.28]]}}, "structure_relaxed_by_dft": {"cubic_cell_side_angstrom": 10.364, "positions_angstrom": {"Al": [[9.047, 6.945, 3.525], [2.735, 3.591, 2.432], [9.208, 1.789, 7.275], [3.55, 7.469, 9.086], [8.98, 8.94, 8.74], [6.844, 8.59, 7.281], [1.007, 8.863, 4.07], [4.356, 3.816, 5.315], [8.854, 9.703, 5.287], [2.7, 6.038, 6.422], [1.581, 9.118, 10.072], [2.028, 5.552, 10.337], [6.405, 3.814, 1.214], [0.545, 3.368, 9.521]], "O": [[6.086, 9.994, 6.618], [9.825, 5.715, 4.414], [1.443, 8.782, 5.756], [9.099, 7.23, 9.222], [5.135, 3.497, 0.022], [6.008, 4.434, 5.319], [4.778, 1.972, 5.456], [6.459, 2.318, 2.224], [2.061, 7.423, 10.115], [0.278, 1.891, 0.117], [3.725, 5.798, 9.404], [5.567, 10.101, 1.044], [3.508, 10.187, 6.393], [7.104, 6.944, 0.884], [6.026, 4.556, 8.195], [4.839, 7.382, 2.473], [7.439, 2.186, 7.059], [4.276, 2.299, 7.943], [1.039, 5.616, 6.522], [9.638, 8.478, 4.225], [7.139, 8.928, 9.086], [3.845, 0.118, 3.739], [8.551, 8.876, 6.899], [2.256, 1.834, 5.161], [2.314, 3.806, 9.555], [5.923, 0.758, 9.085], [3.518, 4.319, 3.831], [3.093, 7.568, 7.363], [0.85, 0.175, 3.583], [7.303, 6.947, 3.515], [6.317, 7.028, 6.834], [7.632, 10.293, 4.072], [10.315, 3.376, 5.454], [3.569, 2.162, 1.77], [9.112, 2.147, 3.256], [3.483, 6.599, 4.956], [7.926, 4.402, 0.509], [2.595, 9.954, 0.916], [10.098, 2.99, 8.083], [9.667, 0.837, 5.814], [10.236, 9.493, 10.184], [0.267, 5.04, 10.234], [8.722, 5.115, 6.686], [4.642, 8.738, 9.373], [9.062, 0.513, 8.653], [2.615, 5.219, 1.66], [5.807, 5.074, 2.252], [3.667, 4.596, 6.787], [1.99, 7.733, 3.077], [1.896, 9.55, 8.396], [8.442, 0.552, 0.925], [9.607, 6.756, 1.855], [1.205, 2.98, 2.897]], "Si": [[6.331, 6.6, 2.279], [10.122, 4.961, 5.787], [5.854, 9.683, 9.819], [3.541, 0.895, 5.172], [2.43, 9.077, 6.955], [9.647, 0.698, 10.197]], "Ta": [[3.925, 0.39, 1.865], [3.335, 6.45, 3.143], [7.799, 1.109, 2.631], [5.826, 1.34, 7.274], [6.855, 5.255, 6.719], [4.208, 3.93, 8.871], [0.495, 1.95, 4.255], [8.844, 6.073, 0.332]]}}, "run_times": ["a learned potential's quench at 7 K/ps in LAMMPS, 4 melts to a run, 4 runs (398 to 400 atoms): 3,467 to 3,906 s each on 4 vCPUs (AMD EPYC).", "a learned potential's quench of 6 small cells in LAMMPS (81 atoms): 228 s on 4 vCPUs (AMD EPYC).", "r²SCAN relaxation, 6 runs (78 to 81 atoms): 26 to 47 s each on 16 vCPUs (AMD EPYC, Intel Xeon).", "r²SCAN single point, 6 runs (78 to 81 atoms): 5 to 17 s each on 16 vCPUs (AMD EPYC, Intel Xeon).", "HSE06 single point, 6 runs (78 to 81 atoms): 14 to 62 s each on 16 vCPUs (AMD EPYC, Intel Xeon)."]}